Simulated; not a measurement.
{"series": "Adsorption of the fluoromethanes on θ-TaN(0001), with a full layer of NH in the places of the next N", "what_changes": "the number of F", "about": "These values are gathered from the members' own records, and the series may have further members that aren't given here. A pair of members is compared in the methods that have both. The methods disagree on it if two put it in opposite orders, each by more than any stated margin, and it's otherwise too close to tell if one is within that margin. Signs are counted likewise. A percentage is null where the mean size is within the margin. Agreement between methods doesn't show that they're right.", "quantities": [{"quantity": "adsorption energy, in eV", "methods_and_checks": ["Plane-wave PAW DFT, with one adsorbate in a periodic slab's cell. A learned potential proposed the poses, r²SCAN+rVV10 relaxed the best, and the other functionals took its lowest structure, which they relaxed again on metals and left as it was elsewhere, so another form may be lower in them. Each value is for the lowest structure found in which the adsorbate stays whole, counted from the clean slab and the free adsorbate, and is negative for binding. A member that reacted in every start, or in effect in its lowest structure, is missing. Reactions weren't searched for and no barrier was calculated, so a member with no remark on a lower product may be only metastable too. Members can also differ in their cell, as each one's coverage shows, and unlike surfaces in their slab's thickness and in how fully they're ended."], "members": [{"member": "CH4", "note": "1.1 per nm²; no bond to the surface; its class is unchecked against measurements", "r²SCAN+rVV10": -0.15, "rev-vdW-DF2": -0.13, "vdW-DF2": -0.15}, {"member": "CHF3", "note": "1.1 per nm²; no bond to the surface; its class is unchecked against measurements", "r²SCAN+rVV10": -0.3, "rev-vdW-DF2": -0.22, "vdW-DF2": -0.23}, {"member": "CF4", "note": "1.1 per nm²; no bond to the surface; its class is unchecked against measurements", "r²SCAN+rVV10": -0.21, "rev-vdW-DF2": -0.15, "vdW-DF2": -0.19}], "agreement": {"margin": 0.05, "all methods": {"on_each_member's_sign": {"agree": 3, "disagree": 0}, "on_each_pair's_order": {"agree": 1, "disagree": 0, "too_close_to_tell": 2}}, "rev-vdW-DF2 against r²SCAN+rVV10": {"on_each_member's_sign": {"agree": 3, "disagree": 0}, "on_each_pair's_order": {"agree": 2, "disagree": 0, "too_close_to_tell": 1}, "mean_difference": 0.0533, "mean_absolute_difference_as_percent_of_the_mean_size": 24.2, "mean_absolute_difference_in_changes_between_members_as_percent_of_their_mean_size": 40.0}, "vdW-DF2 against r²SCAN+rVV10": {"on_each_member's_sign": {"agree": 3, "disagree": 0}, "on_each_pair's_order": {"agree": 1, "disagree": 0, "too_close_to_tell": 2}, "mean_difference": 0.03, "mean_absolute_difference_as_percent_of_the_mean_size": 13.6, "mean_absolute_difference_in_changes_between_members_as_percent_of_their_mean_size": 46.7}}}]}